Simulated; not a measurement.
{"reaction": "HfF4 + HCl → HfClF3 + HF", "what": "Protolysis in the gas: the Cl of HCl takes the place of F on Hf, and that leaves with its H.", "about": "One reaction of two uncharged molecules in the gas. The first is a precursor for atomic layer or chemical vapour deposition, a fragment of one or the product of its earlier exchanges, and the other a co-reactant, etchant, by-product or radical that it may meet. Such reactions run where doses overlap, and are only analogues of those on a surface. The reaction was listed by rule, so the same pair may react faster in another way, and its molecules may never have been made. Each is taken as a monomer, though some, such as BH3 and many of Al's, dimerise. Formulas show which atoms are joined, and no multiple bonds.", "method": {"program": "PySCF 2.15.1, in Gaussian basis sets with density fitting. Elements beyond Kr have scalar-relativistic core potentials, and lighter ones no relativity.", "search": "The learned potential OrbMol-v2 searched each molecule's shapes, conformers and spins. It sought the path from random guesses with the bonds half made, and by drawing the free molecules together, and followed each saddle down on both sides. Isomers of one complex are taken to interconvert freely.", "structures": "The lowest few forms of each molecule and the lowest path's saddles were relaxed in ωB97X-D3(BJ), in def2-TZVP with def2-SVP on C and H. So were that path's intermediates, and the reactants' complex and the deepest one where the potential binds them by over 34 kJ/mol, in one whole spin. That functional also gave the harmonic vibrations (by finite differences), the dipoles, the Mayer bond orders and the Hirshfeld charges, whose free atoms are spherical, spin-restricted Hartree–Fock ones.", "energies": "Single points on those structures in def2-TZVPD, with no counterpoise correction. ωB97M-V is the main method, and each molecule has the spin that is lowest in it. Open shells are unrestricted, and so is a singlet saddle, pair's complex or molecule with a partly filled d shell, where ωB97X-D3(BJ) finds that lower. Those states were tested for stability only in that functional, from which the others start. The d⁰ molecules of Cr, Ru and Os were tested too, unless a doubt says otherwise, but are taken as open shells only where all four functionals prefer that by 8 kJ/mol or more, since exact exchange favours it. Other singlet molecules are restricted and untested. r²SCAN has no exact exchange, and usually puts barriers too low. Spin–orbit coupling is left out, but for the levels of free O, OH and halogen atoms, which are from separate first-order PBE0 runs in our DFT code.", "CCSD(T)": "On restricted Hartree–Fock orbitals with a frozen core, in def2-TZVPP, plus MP2's change on going to def2-QZVPP. It isn't extrapolated to a complete basis. Transition metals' outer s and p shells, and the d shells of Ga to Br and In to I, are correlated in these valence bases with no counterpoise correction, which overbinds their saddles and complexes (by up to 26 kJ/mol, or 39%, in a few tests in MP2).", "thermal_terms": "Ideal gases at 1 bar, of rigid rotors with unscaled harmonic vibrations, each in one conformer. The entropy of modes under about 100 cm⁻¹ is damped by Grimme's formula. All the methods share these terms.", "rates": "Transition-state theory from the free reactants over each saddle, with Eckart's tunnelling. That is in series with their meeting, as hard spheres 5 Å across, and with the products' parting, by detailed balance with such a meeting (or for a single product, with its falling apart at kT/h). They're forward rates, in the limit of high pressure, with any complex in a steady state. An error of 10 kJ/mol changes one eightfold at 300 °C. The shared entropies' error can be tenfold too, and isn't in the spread."}, "known_errors": ["Against measurements on small molecules, ωB97M-V missed three of our five marks. Its reaction enthalpies are off by 7 kJ/mol on average (8%) in 27 cases with no transition metal, which passed, and by 20 (24%) in 14 with one, which missed. Its 16 rates of abstraction are off threefold on average, which passed. Its 12 other rates are off twentyfold, and their changes between like cases by 106%, which missed. The worst are its only two of transition metals: Ti(NMe2)4 with NH3 is ten million times too slow, for no known reason, and Fe(CO)4 with H2, which changes spin, 20,000 times too fast. Its 20 activation energies are off by 7 kJ/mol (42%), which missed. In that order CCSD(T), which lacks that Ti case, is off by 6%, 16%, elevenfold, eightfold and 21%. Four more cases have no calculated rate. Nearly all the rates are of silanes and germanes, and none is of Mo, W, Ru, Rh or Ir, nor of an exchange between centres, a silylation, an addition to an oxo or a transfer of O.", "In 47 random cases with a rate, most of them small, a separate search from other random starts gave one over ten times higher in 1 (2%), by 300,000 times, and over ten times lower in 2.", "DFT refines only the potential's lowest saddle for a stage, unless that fails. "], "molecules": {"HfF4": {"spin": "singlet", "reacting_bonds": ["Hf–F 1.90 Å, order 0.98"], "charges_e": ["Hf +1.07"], "dipole_D": 0.01, "symmetry_number": 12}, "HCl": {"spin": "singlet", "reacting_bonds": ["H–Cl 1.28 Å, order 0.99"], "dipole_D": 1.26, "symmetry_number": 1}, "HfClF3": {"spin": "singlet", "reacting_bonds": ["Hf–Cl 2.34 Å, order 1.08"], "charges_e": ["Hf +0.96"], "dipole_D": 0.05, "symmetry_number": 3}, "HF": {"spin": "singlet", "reacting_bonds": ["H–F 0.93 Å, order 0.97"], "dipole_D": 1.9, "symmetry_number": 1}}, "reaction_enthalpy_at_298_K_kJ_mol": {"ωB97M-V": 23.5, "PW6B95-D3(BJ)": 21.1, "PBE0-D3(BJ)": 18.4, "r²SCAN-D4": 24.3, "CCSD(T)": 21.3, "range": "5.9 kJ/mol, 27% of their mean size", "signs": "agree"}, "of_which_zero_point_kJ_mol": 4.6, "reaction_entropy_at_298_K_J_mol_K": 9.4, "ωB97M-V_reaction_free_energy_at_1_bar_kJ_mol": {"100 °C": 20.1, "200 °C": 19.2, "300 °C": 18.4, "400 °C": 17.6}, "paths": [{"whole_spin": "singlet", "tries": 192, "path": "The lowest found. A lower one may exist.", "stages": [{"saddle_between": "the reactants' complex and the products' complex, by descents in DFT", "imaginary_mode_cm-1": "434i", "enthalpy_over_the_free_reactants_at_298_K_kJ_mol": {"ωB97M-V": 9.2, "PW6B95-D3(BJ)": 12.1, "PBE0-D3(BJ)": 3.8, "r²SCAN-D4": -4.0, "CCSD(T)": 10.6, "range": "16.1 kJ/mol, of values near zero", "signs": "differ"}, "of_which_zero_point_kJ_mol": 1.3, "entropy_at_298_K_J_mol_K": -129.8, "parting": ["Hf–F 2.11 Å, order 0.54", "H–Cl 1.51 Å, order 0.55"], "forming": ["Hf–Cl 2.63 Å, order 0.51", "H–F 1.21 Å, order 0.37"], "charge_on_the_first_reactants_atoms_e": -0.04, "structure_Å": "Hf 0.00 0.00 0.00; F 0.85 -1.03 -1.35; F -0.44 -1.33 1.27; F -1.35 0.70 -1.46; F 1.42 1.09 0.62; Cl -1.85 1.64 0.91; H -1.88 1.31 -0.56"}], "lowest_complexes_found": [{"what": "the products' complex", "enthalpy_over_the_free_reactants_at_298_K_kJ_mol": {"ωB97M-V": -15.3, "PW6B95-D3(BJ)": -13.5, "PBE0-D3(BJ)": -15.4, "r²SCAN-D4": -17.0, "range": "3.5 kJ/mol, 23% of their mean size", "signs": "agree"}, "entropy_at_298_K_J_mol_K": -112.1, "parting": ["Hf–F 2.43 Å, order 0.21", "H–Cl 2.30 Å, order 0.07"], "forming": ["Hf–Cl 2.40 Å, order 0.90", "H–F 0.95 Å, order 0.89"], "charge_on_the_first_reactants_atoms_e": -0.01}]}], "rates": {"°C": [100, 200, 300, 400], "log10_rate_constant_cm3_per_molecule_and_s": {"ωB97M-V": [-14.5, -14.1, -13.8, -13.6], "PW6B95-D3(BJ)": [-14.9, -14.4, -14.1, -13.8], "PBE0-D3(BJ)": [-13.8, -13.5, -13.3, -13.2], "r²SCAN-D4": [-12.8, -12.7, -12.6, -12.6], "CCSD(T)": [-14.7, -14.3, -14.0, -13.7], "range": [2.1, 1.7, 1.5, 1.2]}, "ωB97M-V_log10_chance_per_collision": [-5.1, -4.8, -4.5, -4.3], "ωB97M-V_limited_at_300_°C_by": "a saddle", "ωB97M-V_tunnelling_factor_at_the_highest_saddle": [1.0, 1.0, 1.0, 1.0]}, "run_times": ["search over shapes, conformers and spins, with the learned potential OrbMol-v2, 4 runs (2 to 5 atoms): 10 to 16 s each on 4 vCPUs (AMD EPYC, Intel Xeon).", "ωB97X-D3(BJ) relaxations and vibrations, and single points in four functionals, in PySCF, 2 runs (5 atoms): 80 to 116 s each on 8 vCPUs (AMD EPYC).", "ωB97X-D3(BJ) relaxations and vibrations, and single points in four functionals, in PySCF, 2 runs (2 atoms): 8 to 10 s each on 4 vCPUs (AMD EPYC).", "search for a reaction's path, with the learned potential OrbMol-v2, 2 runs (7 atoms): 156 to 250 s each on 16 vCPUs (AMD EPYC).", "ωB97X-D3(BJ) saddle search and vibrations, and single points in four functionals, in PySCF (7 atoms): 670 s on 8 vCPUs (AMD EPYC).", "ωB97X-D3(BJ) relaxation of a complex, its vibrations, and single points in four functionals, in PySCF (7 atoms): 277 s on 8 vCPUs (AMD EPYC).", "CCSD(T) in a triple-zeta basis, and MP2 in that and a quadruple-zeta one, in PySCF, 3 runs (5 to 7 atoms): 209 to 580 s each on 8 vCPUs (AMD EPYC).", "CCSD(T) in a triple-zeta basis, and MP2 in that and a quadruple-zeta one, in PySCF, 2 runs (2 atoms): 4 s each on 4 vCPUs (AMD EPYC)."]}